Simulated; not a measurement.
{"formula": "HfTiB3", "space_group": "Cmcm", "property": "orbital make-up of the electronic states", "method": {"name": "r²SCAN, with Löwdin's projections of the states", "program": "our DFT code", "known_error": "In our tests on 61 crystals, our DFT code and VASP agreed within 0.05 eV on a centre and 1 point on a share nine times in ten, but another choice of orbitals often changes a share by 10 to 60% of itself, and typically moves a centre by 0.1 eV, or by 0.3 for an early metal's d and 0.7 for a metal's p."}, "notes": ["Our DFT code projects the states on free atoms' orbitals, made orthogonal by Löwdin's method, and our own script averages over energy, so counts and shares are approximate.", "A shell's centre is the mean energy of the middle 80% of its filled states, over all its element's atoms, and its marks are the means around their 10% and 90% points. Its count includes its share of the bonds, so a formally empty shell has one too.", "Energies are from the Fermi level, and states are counted down to −17 eV. A shell may have gaps between its marks, so its centre is a mean and needn't be a level. Weight in a distant band can pull a mark far out, and the centre too.", "Densities of states are of both spins, and are converged to about 5%, except beside narrow peaks and in dips. Those at the Fermi level are averaged over about 0.1 eV, so beside a steep edge they take in its tail.", "The rest of the states lies in shells that aren't named, such as most elements' outer s, or in no orbital, as between the atoms. Most metals' empty p shells aren't projected on, so their neighbours' counts and shares take in part of that weight.", "These states are calculated without spin–orbit coupling, which would split Hf 5d."], "structure": {"cell": {"a": 3.39, "b": 19.376, "c": 3.105}, "sites": [["Hf", "4c", 0, 0.0709, 0.25], ["Ti", "4c", 0, 0.7946, 0.25], ["B", "4c", 0, 0.3811, 0.25], ["B", "4c", 0, 0.4766, 0.25], ["B", "4c", 0, 0.6673, 0.25]], "relaxed_in": "r²SCAN", "starting_structure": "a guess, made by putting other elements into another crystal's structure, and relaxing or resizing it with learned potentials"}, "values": {"filled_shells": {"Hf 5d": {"electrons_per_atom": 3.0, "centre_eV": -3.8, "lower_mark_eV": -9.5, "upper_mark_eV": -0.9}, "Ti 3d": {"electrons_per_atom": 2.8, "centre_eV": -1.7, "lower_mark_eV": -5.1, "upper_mark_eV": -0.3}, "B 2p": {"electrons_per_atom": 2.6, "centre_eV": -4.23, "lower_mark_eV": -8.9, "upper_mark_eV": -1.8}}, "states_at_the_fermi_level_per_eV_per_atom": 0.24, "mean_states_per_eV_per_atom_in_ranges_from_the_fermi_level": {"−1.5 to 0 eV": 0.33, "−0.3 to 0 eV": 0.32, "0 to 0.3 eV": 0.21, "0 to 1.5 eV": 0.21}, "shares_at_the_fermi_level_percent": {"Ti 3d": 60, "Hf 5d": 21, "B 2p": 15, "the rest": 4}, "states_at_the_fermi_level_per_eV_per_atom_of_its_element": {"Hf 5d": 0.26, "Ti 3d": 0.73, "B 2p": 0.061}}, "ground_state": {"method": "r²SCAN", "program": "our DFT code", "energy_above_hull_meV_per_atom": 7, "magnetic_order": "none"}, "repeats": [{"of": "the analysis of the shells", "report": ["Our own script projected VASP's r²SCAN states of our DFT code's structure on free atoms' orbitals, made orthogonal by Löwdin's method, so counts and shares are approximate.", "Filled states per atom, of the shells that this analysis covers, with their centre, and in brackets their mean energies around the 10% and the 90% mark: Hf 5d, 3.0 electrons at −3.79 eV (−9.52 to −0.92); Ti 3d, 2.8 electrons at −1.70 eV (−5.10 to −0.28); B 2p, 2.6 electrons at −4.24 eV (−8.84 to −1.77).", "Energies are from the Fermi level, and states are counted down to −17 eV. A shell may have gaps between its marks, and a little weight in a distant band can pull either one far out."]}, {"of": "the analysis of the Fermi level", "report": ["Our own script projected VASP's r²SCAN states of our DFT code's structure on free atoms' orbitals, made orthogonal by Löwdin's method, so counts and shares are approximate.", "States at the Fermi level, per eV and per atom of each element: Hf 5d 0.260, Ti 3d 0.735 and B 2p 0.061. So the states there are 21% Hf 5d, 60% Ti 3d, 15% B 2p and 4% in other orbitals.", "All the states, of both spins, per eV and atom: 0.244 at the Fermi level. Below it they average 0.316 over 0.3 eV and 0.334 over 1.5 eV, and above it 0.209 and 0.205.", "Within 1.5 eV of the Fermi level, and averaged over about 0.1 eV, that density is highest (0.61) at −0.50 eV, and stays above half of that from −0.62 to −0.12 eV. It is lowest (0.17) at +0.85 eV."]}], "notes_on_the_results": {"notes": ["Within 1.5 eV of the Fermi level the density of states, per eV and atom and averaged over about 0.1 eV, is highest (0.61) at −0.50 eV. It stays above half of that from −0.62 to −0.12 eV. Within 1.5 eV of the Fermi level it is lowest (0.16) at +0.85 eV."]}, "run_times": {"this_property": ["Our DFT code, r²SCAN single point with density of states (10 atoms, 11×11×11 k-mesh, 8,400-point k-mesh for the density of states): 41 s on 16 vCPUs (AMD EPYC)."]}}